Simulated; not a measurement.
{"property": "ideal shear strength", "host": "Ru", "host_structure": "fcc", "load": "shear on (1 1 1) along [1 1 -2]", "series": ["Ideal strengths of fcc Ru", "The ideal strength of fcc crystals in shear on (1 1 1) along [1 1 -2]"], "definition": "The crystal's (1 1 1) planes, whose normal is z, are sheared evenly towards [1 1 -2], which is x, with its atoms and the other five stresses relaxed. The ideal strength is the first peak of the true stress against the engineering strain, along a path that keeps the cell's periodicity and the symmetry that the load leaves. It is an upper bound for a crystal with no defects, and real ones usually fail far below it.", "method": "r²SCAN, PBEsol and RPBE each relaxed the crystal and followed its own path, in VASP 6.6.1 (a patched build), in a cell of 1 atom with 19,683 k-points and Methfessel–Paxton smearing of 0.16 eV. All values are from plane waves to 600 eV and the PAW dataset Ru_sv_GW. Stresses were corrected for the basis's Pulay stress. An optimiser of ours relaxed whatever the load's symmetry leaves free, until what was left should change the stress by about 1% or 0.02 GPa, though a point, even the peak, can be some 6% high where the crystal is about to give way. The highest point was then nudged, within that symmetry, and relaxed again more tightly. A fall of under 2% or 0.12 GPa isn't counted as a peak. The peak is the highest calculated point, so its strain can be off by half a step, and its stress can be about 2% low. The runs had no spin, and at the highest stress a start from parallel moments found no lower state. r²SCAN's path was tested near its highest stress, and further back if it was unstable there. The test took the phonons by finite displacements (Phonopy), at the 32 wavevectors of a supercell of 32 atoms with 216 k-points, and long waves in every direction from the elastic constants under that stress. It misses instabilities at other wavevectors, and any that has healed by that strain. Wavevectors are in the conventional cell's reciprocal vectors. There is no spin–orbit coupling, zero-point motion or temperature.", "known_errors": "On the cases calculated so far, the main method missed its check against published measurements, most of them taken from abstracts or at second hand: a crystal's lowest limit in shear differed from the stress at an indenter's first pop-in by 38% (1.9 GPa) at the median of 22 crystals, and was the higher in 12, and the order was right in 83% of the pairs whose measurements differ by over 30%. In a sample of cases, a finer k-mesh with less smearing moved most peaks by under 1%, but several metals' by up to 7%. Where a curve pauses, the mesh can also decide whether that pause counts as the first peak, and so change the value severalfold. Single points in a second code, our DFT code, on the same structures gave most peak stresses within 2%, and all over 1 GPa within 6%. A metal's first slope is less certain than its peak. ", "peak_stress_GPa": {"r2SCAN": 23.9, "PBEsol": 24.6, "RPBE": 21.4}, "agreement": "The methods span 3.2 GPa, or 14% of their mean size.", "strain_at_the_peak_percent": {"r2SCAN": 21.0, "PBEsol": 21.0, "RPBE": 21.0}, "how_the_path_ends": {"r2SCAN, PBEsol and RPBE": "The stress passes through a smooth peak."}, "earlier_instability": "In r²SCAN the path becomes unstable at about 9.6% strain and 14.3 GPa, which is 60% of its highest stress, by a soft phonon at q = (0.5, 0.5, 0.5). Beyond that the crystal would leave this path. It may fail there, or turn into a less symmetric form that carries more, which wasn't followed.", "peak_stress_over_modulus_under_this_load_r2SCAN": 0.156, "unstrained_crystal": {"space_group": "Fm-3m (225)", "conventional_cell_to_which_the_indices_refer": {"r2SCAN": {"a_ang": 3.785}, "PBEsol": {"a_ang": 3.769}, "RPBE": {"a_ang": 3.829}}, "modulus_under_this_load_from_the_elastic_constants_r2SCAN_GPa": 153, "the_same_from_a_parabola_through_the_path's_first_three_points_r2SCAN_GPa": 154, "structure_r2SCAN": {"cell_ang": [[-0.773, 1.338, 2.185], [-0.773, -1.338, 2.185], [1.545, 0.0, 2.185]], "atoms_ang": ["Ru 0.000 0.000 0.000"]}}, "path_r2SCAN": {"columns": ["strain_percent", "stress_GPa", "energy_meV_per_atom", "volume_change_percent", "strain_along_z_percent", "the_Ru–Ru_bond_that_stretches_most_ang"], "rows": ["0.0 | 0.0 | 0.0 | 0.0 | 0.0 | 2.676", "1.4 | 2.12 | 1.3 | 0.0 | 0.0 | 2.692", "3.5 | 5.17 | 7.8 | 0.0 | 0.1 | 2.717", "7.0 | 10.5 | 30.9 | 0.2 | 0.2 | 2.762", "10.5 | 15.6 | 70.0 | 0.4 | 0.4 | 2.811", "14.0 | 19.8 | 123.2 | 0.8 | 0.8 | 2.862", "17.5 | 22.7 | 187.0 | 1.2 | 1.3 | 2.917", "21.0 | 23.9 | 257.3 | 1.6 | 1.7 | 2.972", "24.5 | 23.1 | 328.2 | 2.0 | 2.2 | 3.029"]}, "tests_of_stability_r2SCAN": {"columns": ["strain_percent", "lowest_phonon", "stiffness_of_the_softest_long_wave_GPa"], "rows": ["7.0 | 2.27 THz at q = (0.5, 0.5, 0.5) | 130.5", "10.5 | 1.32i THz at q = (0.5, 0.5, 0.5) | 129.8", "14.0 | 3.12i THz at q = (0.5, 0.5, 0.5) | 100.2", "21.0 | 5.24i THz at q = (0.5, 0.5, 0.5) | 6.2"]}, "path_PBEsol_strain_percent_and_stress_GPa": "0.0 0.0; 1.4 2.15; 3.5 5.33; 7.0 10.8; 10.5 16.1; 14.0 20.4; 17.5 23.3; 21.0 24.6; 24.5 23.8", "path_RPBE_strain_percent_and_stress_GPa": "0.0 0.0; 1.4 1.92; 3.5 4.72; 7.0 9.48; 10.5 14.1; 14.0 17.8; 17.5 20.3; 21.0 21.4; 24.5 20.6", "at_the_highest_stress_r2SCAN": {"space_group": "C2/m (12)", "stresses_xx_yy_zz_yz_xz_xy_GPa_tension_positive": [0.0, 0.0, 0.01, 0.0, 23.9, 0.0], "bonds_in_the_cell_with_their_lengths_unstrained_and_here_ang": ["1 Ru–Ru: 2.68 to 2.97", "1 Ru–Ru: 2.68 to 2.73", "2 Ru–Ru: 2.68 to 2.65", "2 Ru–Ru: 2.68 to 2.62"], "structure": {"cell_ang": [[-0.298, 1.363, 2.223], [-0.298, -1.363, 2.223], [1.973, 0.0, 2.223]], "atoms_ang": ["Ru 0.000 0.000 0.000"]}}, "run_times": ["r²SCAN relaxation of the crystal, in VASP (1 atoms): 188 s on 16 vCPUs (AMD EPYC).", "r²SCAN relaxations along the path, in VASP, 2 runs (1 atoms): 1,097 to 1,241 s each on 16 vCPUs (AMD EPYC).", "r²SCAN single point at the peak, and a trial of moments, in VASP (1 atoms): 2,414 s on 16 vCPUs (Intel Xeon).", "r²SCAN phonons and stiffness of the unstrained crystal, in VASP (32 atoms): 2,394 s on 32 vCPUs (AMD EPYC).", "r²SCAN phonons and stiffness of the strained crystal, in VASP, 4 runs (32 atoms): 6,898 to 8,695 s each on 32 vCPUs (AMD EPYC, Intel Xeon).", "PBEsol relaxation of the crystal, in VASP (1 atoms): 27 s on 16 vCPUs (AMD EPYC).", "PBEsol relaxations along the path, in VASP (1 atoms): 727 s on 16 vCPUs (Intel Xeon).", "RPBE relaxation of the crystal, in VASP (1 atoms): 34 s on 16 vCPUs (AMD EPYC).", "RPBE relaxations along the path, in VASP (1 atoms): 1,111 s on 16 vCPUs (AMD EPYC)."]}